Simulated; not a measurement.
{"series": "Ordered monolayers: R = undecyl; hydroxylated α-Al₂O₃(0001), with 15.3 bridging OH per nm²; 3.41 molecules per nm²", "what_changes": "the head", "about": "These values are gathered from the members' own records, and the series may have further members that aren't given here. A pair of members is compared in the methods that have both. The methods disagree on it if two put it in opposite orders, each by more than any stated margin, and it's otherwise too close to tell if one is within that margin. Signs are counted likewise. A percentage is null where the mean size is within the margin. Agreement between methods doesn't show that they're right.", "quantities": [{"quantity": "the energy of the equation, per molecule, in eV", "methods_and_checks": ["Plane-wave PAW DFT in VASP 6.6.1, at 0 K with no vibrations. rev-vdW-DF2 relaxed the structures, and r²SCAN+rVV10, optB88-vdW and BEEF-vdW are single points on those. These calculations missed our marks against measured monolayers, as their changes of work function are off by 69 to 87%, mostly too negative, and their energies are unchecked. A second, harder search of 55 random layers found a packing over 0.1 eV lower for 3 of them, by up to 0.3 eV (16%). It moved their changes of work function, which depend strongly on the packing, by about 0.14 eV (12%) on average, and by up to 1.6 eV."], "members": [{"member": "O–H* + R–Si(OH)₃ → O–Si(OH)₂R* + H₂O", "rev-vdW-DF2": -1.28, "r²SCAN+rVV10": -1.32, "optB88-vdW": -1.73, "BEEF-vdW": -0.6}, {"member": "O–H* + R–SiMe₂(NMe₂) → O–SiMe₂R* + HNMe₂", "note": "This layer is overcrowded: in rev-vdW-DF2 that of 2.56 per nm², at -1.04 eV a molecule, is lower even per area.", "rev-vdW-DF2": -0.19, "r²SCAN+rVV10": -0.29, "optB88-vdW": -0.65, "BEEF-vdW": 0.52}], "agreement": {"margin": 0.1, "all methods": {"on_each_member's_sign": {"agree": 1, "disagree": 1}, "on_each_pair's_order": {"agree": 1, "disagree": 0}}, "r²SCAN+rVV10 against rev-vdW-DF2": {"on_each_member's_sign": {"agree": 2, "disagree": 0}, "on_each_pair's_order": {"agree": 1, "disagree": 0}, "mean_difference": -0.07, "mean_absolute_difference_as_percent_of_the_mean_size": 9.5, "mean_absolute_difference_in_changes_between_members_as_percent_of_their_mean_size": 5.5}, "optB88-vdW against rev-vdW-DF2": {"on_each_member's_sign": {"agree": 2, "disagree": 0}, "on_each_pair's_order": {"agree": 1, "disagree": 0}, "mean_difference": -0.455, "mean_absolute_difference_as_percent_of_the_mean_size": 61.9, "mean_absolute_difference_in_changes_between_members_as_percent_of_their_mean_size": 0.9}, "BEEF-vdW against rev-vdW-DF2": {"on_each_member's_sign": {"agree": 1, "disagree": 1}, "on_each_pair's_order": {"agree": 1, "disagree": 0}, "mean_difference": 0.695, "mean_absolute_difference_as_percent_of_the_mean_size": 94.6, "mean_absolute_difference_in_changes_between_members_as_percent_of_their_mean_size": 2.8}}}, {"quantity": "the change of work function, in eV", "methods_and_checks": ["Plane-wave PAW DFT in VASP 6.6.1, at 0 K with no vibrations. rev-vdW-DF2 relaxed the structures, and r²SCAN+rVV10, optB88-vdW and BEEF-vdW are single points on those. These calculations missed our marks against measured monolayers, as their changes of work function are off by 69 to 87%, mostly too negative, and their energies are unchecked. A second, harder search of 55 random layers found a packing over 0.1 eV lower for 3 of them, by up to 0.3 eV (16%). It moved their changes of work function, which depend strongly on the packing, by about 0.14 eV (12%) on average, and by up to 1.6 eV."], "members": [{"member": "O–H* + R–Si(OH)₃ → O–Si(OH)₂R* + H₂O", "rev-vdW-DF2": 1.75, "r²SCAN+rVV10": 1.82, "optB88-vdW": 1.76}, {"member": "O–H* + R–SiMe₂(NMe₂) → O–SiMe₂R* + HNMe₂", "note": "This layer is overcrowded: in rev-vdW-DF2 that of 2.56 per nm², at -1.04 eV a molecule, is lower even per area.", "rev-vdW-DF2": 0.45, "r²SCAN+rVV10": 0.51, "optB88-vdW": 0.46, "BEEF-vdW": 0.48}]}]}